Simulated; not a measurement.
{"capacitor": "A film of wurtzite Al₀.₆₇Sc₀.₃₃N (0001), 8 cation planes thick, at the polar bulk's lattice, between Pt(111) electrodes, polarised upwards, with one added N atom in the layer of cation plane 3", "model": "It's a periodic stack at 0 K, which starts as one domain with abrupt, coherent interfaces, though the search may move their outermost anions. One slab of the electrode joins the film's top to the next image's bottom, which shorts the capacitor. The cell's area is 55.3 Å², each plane has 6 of the film's cations, and the electrodes are strained onto it. The alloy is one ordered arrangement, with the same composition in every layer, and its rarer cations in zigzag chains of neighbours across the film, so its gap can differ from a random alloy's. Unless a change is named, the film starts stoichiometric, in whole bilayers. Polarisation is counted from the flat, layered form's, so it points to the metal-polar face.", "method": "Plane-wave PAW DFT in VASP 6.6.1 at 520 eV, with 3 irreducible k-points, Gaussian smearing of 0.15 eV and no spin. For each face the learned potential PET-MAD proposed structures, from a basin-hopping search of the registry and the outermost atoms' places, at one orientation of the electrode. Where it found several low ones, they were ranked by three DFT steps each, in a film of 6 cation planes whose middle was held as in the bulk. The whole stack's atoms and its third cell vector were then relaxed in r²SCAN+rVV10, with PET-MAD proposing the steps. Every other method is a single point on that structure. In that relaxed stack PET-MAD tried 24 places for the atom. After three DFT steps its best starts had 0.00 eV and 0.03 eV over the one that was relaxed in r²SCAN+rVV10, as a neutral cell. The defect repeats every 55 Å² (1.8×10¹⁴ cm⁻²), with its nearest image 5.6 Å away. A defect can trade electrons with the electrodes, and a charged one is then a sheet of charge, which can cost more than a dilute one would. The N comes from N₂ at 0 K, with no zero-point energy or correction of the molecule's binding. Where atoms took each other's sites, the defect is given where it ended. The bands' shifts are those of the electrostatic potential at the cations. A barrier is the distance from the Fermi level to the film's band edge, extrapolated to its outermost cations along the straight line of the electrostatic potential at its middle's atoms, whose slope is the field. In a polar (001) fluorite that line is fitted with a tail from each face, which falls to 31% a plane, so its field is the one that the middle would have without the faces' distortions. r²SCAN+rVV10's edges are those of a crystal that repeats the film's middle, on a Γ-centred mesh and without spin–orbit coupling. A layer's offset is null where it lacks a fifth or more of the bulk's anions.", "known_errors": "These energies have no measured values to be checked against. Faces of nearly the same energy can have very different barriers, and the search can miss a lower one. Between HfO₂, Hf₀.₅Zr₀.₅O₂ and ZrO₂ on one electrode, beyond the usual shift between those films, 30% of the barriers differed by over 0.25 eV (14% of their mean), and the worst by 2.5 eV, which can reverse the change on switching. So such a difference may come from the face that was found, and not from the film or electrode.", "numerical_checks": "The relaxation took 6 DFT points, and left a largest force of 0.022 eV/Å. A single point with spin ended with moments of up to 0.31 µB, on N, and an energy 0.195 eV a cell lower.", "the_film's_bulk": {"lattice": "stress-free", "atoms_in_its_cell": 12, "that_cell's_r²SCAN+rVV10_edges_A": [5.636, 5.657, 4.96], "angles_deg": [90.0, 90.0, 119.9], "gaps_eV": {"r²SCAN+rVV10": 3.28, "PBEsol": 2.8, "LDA": 2.75, "RPBE": 2.94, "TASK": 3.93, "HSE06": 4.2}, "the_polar_phase's_r²SCAN+rVV10_polarisation_across_the_film_uC_per_cm2": 106.3, "its_PBEsol_optical_permittivity": 5.7}, "the_electrodes": {"crystal": "fcc Pt", "face": "Pt(111)", "r²SCAN+rVV10_bulk_a_b_c_A": [3.935, 3.935, 3.935], "principal_strains_to_fit_the_film_percent": [1.8, 1.3], "atomic_planes": 5, "atoms_in_its_first_plane": {"Pt": 8}}, "energy_to_make_it_eV": {"r²SCAN+rVV10": 3.05, "PBEsol": 2.77, "LDA": 2.37, "RPBE": 3.44, "the_methods_agree_in_sign": "yes", "PBEsol_on_a_finer_k-mesh": 2.76, "r²SCAN+rVV10_with_spin": 2.88}, "without_the_defect": {"outcome": "It stays polar, with 102% of the bulk's polarisation across its middle.", "r²SCAN+rVV10_barriers_at_the_bottom_and_top_eV": {"for_electrons": [1.89, 2.22], "for_holes": [1.45, 1.12]}, "r²SCAN+rVV10_upward_field_MV_per_cm": 1.9}, "r²SCAN+rVV10_surroundings": {"the_moved_or_added_atom": {"height_above_the_bottom_cation_plane_A": 5.27, "its_nearest_atoms_A": "N 1.37; Al 1.82; Sc 2.10; Sc 2.19; Al 2.48; N 2.64; N 2.88; N 2.89", "Bader_charge_e": -1.17}, "electrons_that_the_electrode's_own_atoms_gain_at_the_bottom_and_top_by_Bader": [-0.03, -0.04], "cation_planes_from_the_bottom": {"height_A": [0.0, 2.5, 5.11, 7.6, 10.08, 12.56, 15.04, 17.57], "cations'_offset_above_their_layer's_anions_A": [0.45, 0.53, 0.65, 0.51, 0.5, 0.5, 0.5, 0.55], "that_offset_in_the_bulk_A": [0.5, 0.5, 0.5, 0.5, 0.5, 0.5, 0.5, 0.5], "states_at_the_Fermi_level_per_eV_and_cation": [0.023, 0.046, 0.049, 0.03, 0.0017, 0.0017, 0.011, 0.017], "cations'_mean_Bader_charge_e": [2.23, 2.23, 2.22, 2.23, 2.23, 2.23, 2.23, 2.19], "that_offset_without_the_defect_A": [0.44, 0.52, 0.52, 0.51, 0.51, 0.51, 0.51, 0.56], "the_defect's_shift_of_the_bands_against_the_Fermi_level_eV": [0.11, 0.19, 0.2, 0.18, 0.17, 0.12, 0.05, 0.02]}}, "r²SCAN+rVV10_structure": {"formula": "Sc16N49Al32Pt40", "cell_A": [[5.636, 0.0, 0.0], [0.0, 9.81, 0.0], [1.651, -0.947, 31.583]], "only_these_atoms_are_printed": "those within 4.5 Å of the defect", "atoms_x_y_z_A": "N 2.96 1.93 1.92; N 5.45 0.06 1.96; N 2.92 8.11 2.00; Sc 1.92 0.14 2.25; Al 4.72 1.74 2.54; Al 1.92 6.63 2.57; Al 4.71 8.22 2.57; N 1.84 0.53 4.28; N 1.85 3.30 4.43; N 4.66 1.86 4.43; N 1.90 6.63 4.46; N 4.72 8.06 4.47; Al 2.91 1.89 5.03; Al 0.08 3.27 5.07; Al 0.14 6.62 5.11; Sc 5.59 0.05 5.12; Al 3.03 7.90 5.22; N 2.00 9.40 5.27; N 2.95 1.75 6.92; N 0.15 3.10 6.96; N 0.24 6.67 7.00; N 3.09 7.83 7.08; N 5.53 9.80 7.32; Sc 2.05 9.70 7.45; Al 1.92 3.15 7.62; Al 4.72 1.68 7.62; Al 4.82 8.07 7.68; Al 1.98 6.49 7.69; N 2.13 9.73 9.69"}, "run_times": ["r²SCAN+rVV10 relaxation of the film's bulk crystal in VASP (12 atoms): 1,844 s on 32 vCPUs (AMD EPYC).", "r²SCAN+rVV10, PBEsol, LDA, RPBE, TASK band edges of the film's bulk crystal in VASP (12 atoms): 82 s on 32 vCPUs (Intel Xeon).", "HSE06 band edges of the film's bulk crystal in VASP (12 atoms): 927 s on 32 vCPUs (AMD EPYC).", "r²SCAN+rVV10 Berry phases and PBEsol optical permittivity of the film's bulk crystal in VASP (12 atoms): 672 s on 32 vCPUs (AMD EPYC).", "r²SCAN+rVV10 relaxation of an electrode's bulk crystal in VASP (4 atoms): 309 s on 16 vCPUs (AMD EPYC).", "r²SCAN+rVV10 relaxation and single points of a molecule in VASP (2 atoms): 178 s on 16 vCPUs (AMD EPYC).", "search for an interface's structure with the learned potential PET-MAD, 2 runs (88 atoms): 387 to 503 s each on 32 vCPUs (AMD EPYC, Intel Xeon).", "first relaxation of a capacitor with the learned potential PET-MAD, 7 runs (112 to 136 atoms): 14 to 24 s each on 8 vCPUs (AMD EPYC).", "r²SCAN+rVV10 relaxation of a capacitor in VASP, with steps from PET-MAD, 10 runs (112 to 137 atoms): 1,285 to 3,521 s each on 32 vCPUs (AMD EPYC, Intel Xeon).", "search for a defect's site with the learned potential PET-MAD (136 atoms): 99 s on 32 vCPUs (Intel Xeon).", "r²SCAN+rVV10 single point of a capacitor in VASP, with Bader charges by critic2, 2 runs (136 to 137 atoms): 1,056 to 1,751 s each on 32 vCPUs (AMD EPYC, Intel Xeon).", "PBEsol, LDA, RPBE single points of a capacitor in VASP, 2 runs (136 to 137 atoms): 996 to 1,801 s each on 32 vCPUs (AMD EPYC, Intel Xeon).", "PBEsol single point of a capacitor in VASP, 2 runs (136 to 137 atoms): 1,068 to 1,174 s each on 32 vCPUs (AMD EPYC).", "r²SCAN+rVV10 single point of a capacitor with spin in VASP, 2 runs (136 to 137 atoms): 2,629 to 4,445 s each on 32 vCPUs (Intel Xeon).", "TASK single point of a capacitor in VASP (136 atoms): 928 s on 32 vCPUs (Intel Xeon).", "r²SCAN+rVV10 band edges and Berry phase of a crystal that repeats the film's middle in VASP (12 atoms): 83 s on 32 vCPUs (AMD EPYC)."]}